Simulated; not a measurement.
{"property": "nucleation of a metal on a surface: a small cluster, flat against heaped", "metal": "In", "atoms": 4, "substrate": "monolayer MoS₂", "series": ["In clusters on monolayer MoS₂, by the number of atoms", "Clusters of 4 atoms on monolayer MoS₂, by the metal", "Clusters of 4 In atoms, by the substrate"], "slab": "It's one free-standing layer. Its cell has 48 atoms.", "method": "Plane-wave PAW DFT in our DFT code, with a dipole correction, a 2×2 k-mesh and 0.03 eV of Gaussian smearing, from which the energies are extrapolated to none. r²SCAN+rVV10 (cutoff 450 eV) chose the structures. PBEsol (420 eV) and rev-vdW-DF2 (420 eV) relaxed those again wherever they give a value, with no wider search. Each of these has its own lattice constant. HSE06+D3(BJ) (420 eV) gives single points on r²SCAN+rVV10's structures. r²SCAN+rVV10 in VASP (600 eV) gives single points on r²SCAN+rVV10's structures, for which two starts of the spins were tried. In our DFT code each final energy had a search for lower electronic states with collinear spins, which doesn't try every magnetic order. There is no spin–orbit, zero-point or thermal term, and no vibrations were calculated. The free atom is in each method's lowest state, which needn't be the real atom's.", "search": "The learned potentials PET-MAD-S v1.6.0 and PET-OMat-S v1.0.0 (with D3) and a third one relaxed 510 random, grown and altered starts, and any that split or came within 4.3 Å of its periodic image was dropped. r²SCAN+rVV10 at 450 eV on a 1×1 k-mesh shifted off Γ began to relax 18 of their low structures, and went on with 8, of which 4 had the full settings. A potential also chose some of the relaxations' steps, but every structure here ends on DFT's own forces (at most 0.06 eV/Å, or 0.08 in the other relaxed methods).", "definitions": "A cluster is heaped if an atom sits on top of others, or stands over 1.2 Å above one and clearly further from the slab, so an upright one counts. Any other is called flat, and can be tilted, puckered or even three-dimensional. Either may be a saddle. One under which a bond of the slab has parted counts apart, as reacted. Reactions, alloying and defects weren't searched for. But for their difference, the energies are of the lower of flat and heaped, and a positive binding is a gain.", "known_errors": "This method missed our own marks against measurements. In r²SCAN+rVV10, dimers' binding on metals had a median error of 47% (0.09 eV; always guessing the measured median gives 34%), too strong in 6 of 14, with the right sign in 10 of 11 changes over 0.1 eV. Lone atoms' binding, nearly all on metals, had a median error of 26% (0.53 eV; always guessing the measured median gives 15%), too strong in 21 of 26, with the right sign in 48 of 62 changes over 0.1 eV. Whether the flat cluster of six is the lower gave the observed wetting in 50 of 59 pairs, and wrongly said 'wets' in 9 and 'does not wet' in 0, while guessing that metals alone are wetted gets 50. No nitride, silica or passivated face was among these. A search of twice the effort from another seed, on 25 random pairs of this sort, ended over 0.1 eV lower for 8 of 129 structures and as much higher for 1 (by at most 1.2 eV, or 11% of that one's binding against free atoms). It found 6 forms that the first hadn't, and missed 3. With a denser mesh (and a metal one layer thicker) or a wider sheet, the binding per atom of 12 clusters of four against free atoms moved by at most 0.09 eV (2%). Heaped less flat moved by at most 0.11 eV (10% of its mean size), but for one case whose new search missed the lowest heap, by 2.0 eV.", "doubts": ["Some of these results are doubtful; see the notes after them."], "energies_eV": {"heaped less flat, for the whole cluster (positive if flat is lower)": {"r²SCAN+rVV10": 0.75, "PBEsol": 0.6, "rev-vdW-DF2": 0.68, "HSE06+D3(BJ)": 0.79, "r²SCAN+rVV10 in VASP": 0.75}, "binding per atom, against lone adatoms": {"r²SCAN+rVV10": 0.46, "PBEsol": 0.54, "rev-vdW-DF2": 0.44, "HSE06+D3(BJ)": 0.26}, "binding of the last atom, against a lone adatom": {"r²SCAN+rVV10": 1.09, "PBEsol": 1.21, "rev-vdW-DF2": 1.01}, "binding per atom, against free atoms": {"r²SCAN+rVV10": 1.8, "PBEsol": 1.84, "rev-vdW-DF2": 1.73, "HSE06+D3(BJ)": 1.87, "r²SCAN+rVV10 in VASP": 1.8}, "binding against two clusters, of 2 and 2 atoms": {"r²SCAN+rVV10": 1.43, "PBEsol": 1.47, "rev-vdW-DF2": 1.33, "HSE06+D3(BJ)": 1.02}}, "agreement_on_the_sign": {"heaped less flat, for the whole cluster (positive if flat is lower)": "all 4 methods agree", "binding per atom, against lone adatoms": "all 4 methods agree"}, "structures_in_r²SCAN+rVV10": {"surface_cell_ang": [[12.69, 0.0], [6.34, 10.99]], "flat": {"shape": "planar", "raised_atoms": 0, "distances_between_neighbours_ang": [2.99, 2.99, 3.03, 3.03], "each_atom's_nearest_in_the_slab_ang": ["S 2.79", "S 2.73", "S 2.80", "S 2.91"], "heights_over_the_clean_slab's_highest_atom_but_H_ang": [2.68, 2.72, 2.68, 2.67], "largest_move_of_a_slab_atom_but_H_ang": 0.06, "bader_charge_e": 0.84, "atoms'_Hirshfeld_moments_muB": [0.0, 0.0, 0.0, 0.0], "moment_of_the_cell_muB": 0.0, "highest_filled_and_lowest_empty_level_on_the_mesh_from_the_vacuum_eV": [-4.22, -3.83], "binding_within_the_cluster_lifted_off_and_frozen_eV": 5.08, "binding_of_that_frozen_cluster_to_the_slab_eV": 2.1, "distance_to_its_periodic_image_ang": 8.5, "atoms_from_its_middle_ang": ["In -1.06 1.80 -0.01", "In 1.88 1.10 0.03", "In 1.04 -1.81 -0.01", "In -1.86 -1.08 -0.02"], "nearest_slab_atoms_ang": ["S 1.87 1.08 -2.70", "S -1.25 1.09 -2.70", "S 0.31 -1.62 -2.70", "S -2.83 -1.63 -2.70"]}, "heaped": {"shape": "three-dimensional", "raised_atoms": 1, "distances_between_neighbours_ang": [2.78, 3.16, 3.19, 3.25, 3.32], "each_atom's_nearest_in_the_slab_ang": ["S 4.90", "S 2.83, S 3.16, S 3.23", "S 2.80", "S 2.80"], "heights_over_the_clean_slab's_highest_atom_but_H_ang": [4.72, 2.47, 2.48, 2.55], "largest_move_of_a_slab_atom_but_H_ang": 0.05, "bader_charge_e": 0.92, "atoms'_Hirshfeld_moments_muB": [0.0, 0.0, 0.0, 0.0], "moment_of_the_cell_muB": 0.0, "highest_filled_and_lowest_empty_level_on_the_mesh_from_the_vacuum_eV": [-4.09, -3.71], "binding_within_the_cluster_lifted_off_and_frozen_eV": 4.63, "binding_of_that_frozen_cluster_to_the_slab_eV": 1.8, "distance_to_its_periodic_image_ang": 8.6, "atoms_from_its_middle_ang": ["In 0.00 0.03 1.67", "In -1.87 -1.24 -0.59", "In -0.37 1.64 -0.57", "In 2.24 -0.42 -0.51"], "nearest_slab_atoms_ang": ["S 1.27 0.16 -3.07", "S -0.33 2.89 -3.08", "S -1.91 0.15 -3.05", "S -0.33 -2.57 -3.01", "S -3.50 -2.58 -3.04", "S 2.85 -2.56 -3.04"]}}, "states_in_HSE06+D3(BJ)": {"flat": {"moment_of_the_cell_muB": 0.0, "highest_filled_and_lowest_empty_level_on_the_mesh_from_the_vacuum_eV": [-4.18, -3.64]}, "heaped": {"moment_of_the_cell_muB": 0.0, "highest_filled_and_lowest_empty_level_on_the_mesh_from_the_vacuum_eV": [-4.06, -3.52]}, "clean slab": {"band_edges_from_the_vacuum_on_a_3x3_mesh_through_Gamma_eV": [-6.38, -4.23]}, "D3's_part_of_heaped_less_flat_which_can_jump_with_coordination_eV": 0.19}, "lone_adatom": {"binding_against_the_free_atom_eV": {"r²SCAN+rVV10": 1.34, "PBEsol": 1.3, "rev-vdW-DF2": 1.29, "HSE06+D3(BJ)": 1.61}, "in_r²SCAN+rVV10": {"each_atom's_nearest_in_the_slab_ang": ["S 2.85, S 2.85, S 2.93"], "heights_over_the_clean_slab's_highest_atom_but_H_ang": [2.2], "largest_move_of_a_slab_atom_but_H_ang": 0.09, "bader_charge_e": 0.7, "atoms'_Hirshfeld_moments_muB": [0.1], "moment_of_the_cell_muB": 1.0, "highest_filled_and_lowest_empty_level_on_the_mesh_from_the_vacuum_eV": [-3.69, -3.57]}}, "free_atom's_unpaired_electrons": {"r²SCAN+rVV10": 1.0, "PBEsol": 1.0, "rev-vdW-DF2": 1.0, "HSE06+D3(BJ)": 1.0, "r²SCAN+rVV10 in VASP": 1.0}, "clean_slab_in_r²SCAN+rVV10": {"band_edges_from_the_vacuum_on_a_3x3_mesh_through_Gamma_eV": [-6.16, -4.39]}, "other_runs": "Those of the lone adatom, the clean slab and the other references are in this pair's record of two atoms, and each smaller cluster's in its own.", "notes_on_the_results": {"doubts": ["With 4 In a learned potential gave a lower structure that came too near its periodic image, such as an endless chain, so a larger cell may hold a lower and longer shape.", "The program questioned the state or energy of the lone adatom in HSE06+D3(BJ) (dispersion_reference_change) and the heaped cluster in HSE06+D3(BJ) (dispersion_reference_change)."]}, "run_times": ["relaxations with a learned potential, and not DFT, 5 runs (52 atoms): 1 to 13 s each on one shared H100.", "search for a cluster's structures on the learned potential PET-MAD-S v1.6.0 (52 atoms): 236 s on 8 vCPUs (Intel Xeon).", "search for a cluster's structures on the learned potential PET-OMat-S v1.0.0 (52 atoms): 194 s on 8 vCPUs (Intel Xeon).", "r²SCAN+rVV10 points of a first look at a cluster, in our DFT code, 6 runs (52 atoms): 74 to 259 s each on 8 vCPUs (AMD EPYC, Intel Xeon).", "r²SCAN+rVV10 points of a first look at a cluster (first steps chosen on PET-MAD-S v1.6.0, corrected to them), in our DFT code, 7 runs (52 atoms): 75 to 308 s each on 8 vCPUs (AMD EPYC, AMD EPYC 9755, Intel Xeon).", "r²SCAN+rVV10 points of a first look at a cluster (first steps chosen on PET-OMat-S v1.0.0, corrected to them), in our DFT code, 5 runs (52 atoms): 68 to 254 s each on 8 vCPUs (AMD EPYC, Intel Xeon).", "r²SCAN+rVV10 points that relax a cluster (first steps chosen on PET-OMat-S v1.0.0, corrected to them), in our DFT code, 2 runs (52 atoms): 37 to 84 s each on 8 vCPUs (AMD EPYC 9755, Intel Xeon).", "r²SCAN+rVV10 points that relax a cluster, in our DFT code, 3 runs (52 atoms): 46 to 91 s each on 8 vCPUs (AMD EPYC, AMD EPYC 9755).", "r²SCAN+rVV10 points that relax a cluster (first steps chosen on PET-MAD-S v1.6.0, corrected to them), in our DFT code, 3 runs (52 atoms): 128 to 302 s each on 8 vCPUs (AMD EPYC, AMD EPYC 9755).", "r²SCAN+rVV10 points that relax a cluster, with the search for lower states (first steps chosen on PET-OMat-S v1.0.0, corrected to them), in our DFT code (52 atoms): 386 s on 16 vCPUs (AMD EPYC).", "r²SCAN+rVV10 points that relax a cluster, with the search for lower states, in our DFT code, 3 runs (52 atoms): 173 to 458 s each on 16 vCPUs (AMD EPYC 9755, AMD EPYC 9R45, Intel Xeon).", "PBEsol points that relax a cluster, with the search for lower states (first steps chosen on PET-OMat-S v1.0.0, corrected to them), in our DFT code (52 atoms): 70 s on 16 vCPUs (AMD EPYC).", "rev-vdW-DF2 points that relax a cluster, with the search for lower states (first steps chosen on PET-OMat-S v1.0.0, corrected to them), in our DFT code (52 atoms): 162 s on 16 vCPUs (Intel Xeon).", "HSE06+D3(BJ) single point of a cluster on its slab, with the search for lower states, in our DFT code, 2 runs (52 atoms): 701 to 1,233 s each on 32 vCPUs (Intel Xeon).", "r²SCAN+rVV10 single points of a cluster lifted off its slab, with the search for lower states, in our DFT code, 2 runs (4 atoms): 244 to 502 s each on 8 vCPUs (Intel Xeon).", "PBEsol points that relax a cluster, with the search for lower states, in our DFT code (52 atoms): 80 s on 16 vCPUs (AMD EPYC).", "rev-vdW-DF2 points that relax a cluster, with the search for lower states, in our DFT code (52 atoms): 218 s on 16 vCPUs (Intel Xeon)."]}